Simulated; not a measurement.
{"formula": "Tb4OsCl4", "space_group": "C2/c", "property": "Bader charges", "method": {"name": "r²SCAN+rVV10, with Bader's analysis of the density", "program": "our DFT code", "known_error": "In our tests on ten compounds of lanthanides with 4f in the core, our DFT code's charge on the lanthanide was 0.03 to 0.08 e higher than VASP's, and no other element's differed by more."}, "notes": ["A Bader charge is not an oxidation state: in a salt it's usually smaller, and in an alloy it also counts how the atoms share the space.", "Our own script averages the atoms' charges, and gives any maximum of the density on a bond between two like atoms of a non-metal or metalloid to those atoms.", "The values leave out spin–orbit coupling.", "The remaining notes are on the crystal's structure and ground state.", "Tb is calculated as trivalent, with its 4f electrons held in the core, so their moment and levels are left out. Its PAW file is pslibrary's, regenerated with an added f projector that was set by agreement with VASP.", "With spin–orbit coupling a gap in r²SCAN+rVV10 is usually too narrow, so it needn't be nearer the real one than the gap without.", "The ground state's values with spin–orbit coupling are our DFT code's without it, plus the changes that VASP finds in r²SCAN, since our DFT code can't add it with our PAW files that hold 4f electrons in the core."], "caution": "The crystal's structure or ground state is in some doubt; see the notes after the results.", "values": {"mean_charges_e": {"Tb": 1.54, "Os": -2.87, "Cl": -0.82}, "mean_basin_volumes_Å3": {"Tb": 18.6, "Os": 33.3, "Cl": 29.4}}, "structure": {"cell": {"a": 12.125, "b": 11.947, "c": 6.471, "beta": 90.32}, "sites": [["Tb", "8f", 0.0772, 0.1838, 0.4877], ["Tb", "8f", 0.1815, 0.0775, 0.0074], ["Os", "4e", 0, 0.9934, 0.25], ["Cl", "8f", 0.1193, 0.3024, 0.0949], ["Cl", "8f", 0.1979, 0.3848, 0.5954]], "relaxed_in": "r²SCAN+rVV10", "starting_structure": "a guess, made by putting other elements into another crystal's structure, and relaxing or resizing it with learned potentials"}, "ground_state": {"method": "r²SCAN+rVV10", "program": "our DFT code", "energy_above_hull_meV_per_atom": 0, "magnetic_order_without_4f_moments": "none"}, "notes_on_the_results": {"notes": ["The basins leave out 4% of the cell, where the density is under 0.001 electrons per bohr³.", "The remaining notes are on the crystal's structure and ground state.", "The ground state's band edges weren't searched for again with spin–orbit coupling, so its gap with that may be too wide.", "At its size, the gap in r²SCAN+rVV10 is typically 20 to 40% too narrow, by our tests, and can be under half the real one."]}, "run_times": {"this_property": ["Our DFT code, r²SCAN+rVV10 single point with Bader charges (18 atoms, 90 k-points): 50 s on 16 vCPUs (Intel Xeon)."]}}